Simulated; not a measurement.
{"title": "A molecule breaks one of a surface atom's bonds (the etchant: HCl; the proton's relay: none; the surface: Si(111), with one Cl on each top Si atom; the site: 1; the bond: to *Si (a back bond); the atom's end groups: Cl₃; the atom's bonds to the solid: 1; the earlier steps: 2 × Cl₂)", "sort": "a molecule breaks one of a surface atom's bonds", "series": [{"series": "A molecule breaks one of a surface atom's bonds (the proton's relay: none; the surface: Si(111), with one Cl on each top Si atom; the site: 1; the bond: to *Si (a back bond); the atom's end groups: Cl₃; the atom's bonds to the solid: 1; the earlier steps: 2 × Cl₂)", "what_changes": "the etchant", "here": "HCl"}, {"series": "A molecule breaks one of a surface atom's bonds (the etchant: HCl; the proton's relay: none; the atom's end groups: Cl₃; the atom's bonds to the solid: 1; the earlier steps: 2 × Cl₂; the kind of bond: one to the solid)", "what_changes": "the surface and its site", "here": "Si(111), with one Cl on each top Si atom; site 1; (*Si)SiCl₃; bond to *Si (a back bond)"}, {"series": "A molecule breaks one of a surface atom's bonds (the etchant: HCl; the proton's relay: none; the surface: Si(111), with one Cl on each top Si atom; the site: 1; the atom's end groups at first: Cl; the kind of bond: one to the solid; the earlier steps' gas: Cl₂)", "what_changes": "the number of earlier steps on that atom", "here": "2, (*Si)SiCl₃, bond to *Si (a back bond)"}, {"series": "A molecule breaks one of a surface atom's bonds (the etchant: HX; the proton's relay: none; the surface: Si(111), with one X on each top Si atom; the site: 1; the bond: to *Si (a back bond); the atom's end groups: X₃; the atom's bonds to the solid: 1; the earlier steps: 2 × X₂)", "what_changes": "the halogen X", "here": "Cl"}], "method": "The structures were to be converged with r²SCAN+rVV10 on a slab, in the DFT code, after any search for them with a learned potential.", "no_result": "The step wasn't searched, since the product of the earlier step (*Si)₂SiCl₂ + Cl₂(g) → (*Si)SiCl₃ + *SiCl rearranged as it relaxed. ", "run_times": ["search for the lowest product with the learned potential PET-MAD and D3(BJ), 3 runs (74 to 76 atoms): 94 to 251 s each on 16 vCPUs (AMD EPYC, Intel Xeon).", "r²SCAN+rVV10 relaxation, with the learned potential PET-MAD choosing the steps, 4 runs (72 to 76 atoms): 22 to 36 s each on 16 vCPUs (AMD EPYC).", "r²SCAN+rVV10 single point, with a search for lower electronic states, 4 runs (72 to 76 atoms): 39 to 45 s each on 16 vCPUs (AMD EPYC).", "r²SCAN+rVV10 relaxation of a molecule in the DFT code, with the learned potential PET-MAD choosing the steps (2 atoms): 10 s on 8 vCPUs (AMD EPYC).", "r²SCAN+rVV10 single point of a molecule in the DFT code, with a search for lower electronic states (2 atoms): 13 s on 8 vCPUs (AMD EPYC)."]}